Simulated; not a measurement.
{"title": "F dissolved in Ni₃Si, between its sites and at its vacancies", "series": ["F in silicides, at vacancies", "F in silicides, between the sites", "Light impurities in Ni₃Si, at Ni vacancies", "Light impurities in Ni₃Si, at Si vacancies", "Light impurities in Ni₃Si, between the sites"], "method": "Plane-wave PAW DFT in VASP 6.6.1, in a neutral periodic cell of the ideal crystal, of fixed size, with no spin–orbit coupling. The supercells have no spin, though PBEsol tested the guest's main structures for a moment. The learned potentials PET-MAD-S 1.6 and PET-OMAD-S 1.0 proposed structures and shaped the optimiser's steps, and give none of the values. r²SCAN relaxed them with quicker settings: a coarse 2×2×2 k-mesh, a smearing of 0.2 eV, a cutoff of 400 eV, and softer PAW datasets, some with fewer semicore shells. Those also gave the guest's force constants, by central differences with the host held still. Its final energies are single points at 500 eV, with the recommended or harder datasets, on a 6×6×6 mesh in the coarse mesh's density (Harris's energy), extrapolated from a smearing of 0.1 eV to none. For those each structure was given any symmetry that it had within 0.1 Å, and stretched to those datasets' lattice, which was relaxed at 800 eV. r²SCAN+rVV10, PBEsol and RPBE gave single points at those structures on the coarse mesh, stretched to each one's own lattice (for r²SCAN+rVV10 only to first order, by the pressure), and take r²SCAN's correction for the mesh and its force constants. Each relaxed its own gases and elements.", "search": "Each potential relaxed the guest from starts all over the crystal and within 2.8 Å of each vacancy, and shook the lowest forms. Forms with a neighbour of another element in the vacancy, and the guest at that neighbour's site, were also sought. r²SCAN screened the unlike low ones by single points, and relaxed the likeliest. A lower form can be missed, and the guest meets no other defect or guest. Twenty random cases were searched again, harder and from another seed but with the same potentials. They gave no lower interstitial, and one trap that was 0.04 eV lower. ", "definitions": "A solution energy is that of putting one guest atom in the crystal, in the lowest form found, and is positive where that costs energy. It's static unless it has the zero-point energies, of the guest and the gas alone. At a vacancy the guest may take the empty site or lie beside it, and the removed atom joins its own pure element (face-centred cubic Ni; diamond-cubic Si), so those energies are lower in a crystal that is poor in that element, and the sites are not for one equilibrium. A binding energy is that gained when an interstitial guest meets a vacancy that is already there. A solubility is the guests per host atom in equilibrium with 1 bar of each named gas, for an ideal gas and guests that don't meet. Above about −2 it only says how far the guest's activity must fall for the solution to be dilute, and any compound that the guest forms with the host would cap it. Values at a temperature count the guest's own harmonic vibrations and its equivalent places, but not the host's vibrations, expansion, melting or changes of phase, which can be worth a decade or two. A relaxation volume is the defect's swelling of the crystal at a fixed shape: the rise in the cell's pressure times its volume, over the bulk modulus for an even scaling of the perfect crystal. A free crystal's can differ much where the crystal is anisotropic or its atoms shift under pressure, and a small one even in sign. The strain energy is roughly what the even swelling would release, and hasn't been taken off.", "known_errors": "We found no sound measurement for this sort of guest and host, so these values are unchecked. In tests, a still finer mesh moved solution and binding energies by up to 0.07 eV (6%) in eight cases, harder datasets at 600 eV by up to 0.04 eV (1%) in six, and a self-consistent density moved five solution energies by up to 0.03 eV (1%). Seventeen metals' vacancies were within 3% of a second program's. The fine mesh's own correction can be 0.6 eV (20 to 60%), so the other methods, which borrow it, aren't wholly independent. The cell's size wasn't tested. Relaxation volumes come from the coarse mesh, and were up to 12% off for five interstitials, and probably about 20% for copper's vacancy, though one doubtful test gave 50%.", "doubts": ["Some of these results are doubtful; see the notes after them."], "host": {"name": "Ni₃Si", "structure": "Cu₃Au type", "space_group": "Pm-3m (221)", "r²SCAN lattice constants, Å": [3.466, 3.466, 3.466], "r²SCAN bulk modulus, under a uniform stretch with no relaxation, GPa": 239, "supercell": "108 sites, about 10 Å or more from their images", "formation energy, eV per atom": {"r²SCAN": -0.44, "r²SCAN+rVV10": -0.46, "PBEsol": -0.53, "RPBE": -0.43}, "r²SCAN mean Bader charges, e": {"Ni": -0.16, "Si": 0.47}}, "forms": {"as an interstitial": {"solution energy, eV": {"from F₂ gas": {"static": {"r²SCAN": 1.72, "r²SCAN+rVV10": 1.71, "PBEsol": 1.96, "RPBE": 1.9}, "with zero-point energies": {"r²SCAN": 1.77, "r²SCAN+rVV10": 1.75, "PBEsol": 2.01, "RPBE": 1.95}}, "from HF, leaving H₂": {"static": {"r²SCAN": 4.54, "r²SCAN+rVV10": 4.53, "PBEsol": 4.76, "RPBE": 4.6}, "with zero-point energies": {"r²SCAN": 4.51, "r²SCAN+rVV10": 4.49, "PBEsol": 4.73, "RPBE": 4.57}}}, "agreement": "r²SCAN, r²SCAN+rVV10, PBEsol and RPBE put the static solution energy from F₂ gas from 1.71 to 1.96 eV, a spread of 15% of r²SCAN's value.", "log₁₀ of the solubility in this form": {"under F₂": {"100 °C": {"r²SCAN": -28.0, "r²SCAN+rVV10": -27.8, "PBEsol": -31.3, "RPBE": -30.5}, "400 °C": {"r²SCAN": -17.4, "r²SCAN+rVV10": -17.3, "PBEsol": -19.3, "RPBE": -18.8}, "800 °C": {"r²SCAN": -12.5, "r²SCAN+rVV10": -12.4, "PBEsol": -13.6, "RPBE": -13.3}}, "under HF and H₂": {"100 °C": {"r²SCAN": -65.4, "r²SCAN+rVV10": -65.2, "PBEsol": -68.4, "RPBE": -66.2}, "400 °C": {"r²SCAN": -38.3, "r²SCAN+rVV10": -38.2, "PBEsol": -40.0, "RPBE": -38.8}, "800 °C": {"r²SCAN": -25.7, "r²SCAN+rVV10": -25.6, "PBEsol": -26.7, "RPBE": -26.0}}}, "r²SCAN's lowest form": {"form": "The guest lies 1.33 Å from the nearest site, which is one of Si.", "guest's nearest atoms' distances, Å": {"Si": [1.7], "Ni": [1.93, 1.93, 1.93]}, "guest's Bader charge, e": -0.88, "guest's Bader volume, Å³": 7.5, "quanta of the guest's vibrations, meV": [51, 51, 59], "relaxation volume, Å³": 14.0, "strain energy of the fixed cell, eV": 0.13, "atoms around the guest (x y z from it, Å)": "Si -0.98 -0.98 0.98; Ni 1.21 -0.89 -1.21; Ni -0.89 1.21 -1.21; Ni 1.21 1.21 0.89; Ni -2.50 -0.76 -0.97; Ni -0.76 -2.50 -0.97; Ni -2.50 0.97 0.76; Ni 0.97 -2.50 0.76; Ni 0.97 -0.76 2.50; Ni -0.76 0.97 2.50; Si -0.78 -0.78 -2.72; Si 2.72 -0.78 0.78; Si -0.78 2.72 0.78; Ni 0.99 0.99 -2.74; Ni 2.74 0.99 -0.99; Ni 0.99 2.74 -0.99"}}, "at the Ni vacancy": {"lone vacancy's formation energy, eV": {"r²SCAN+rVV10": 1.67, "PBEsol": 1.72, "RPBE": 1.45}, "solution energy, with the making of the vacancy, eV": {"from F₂ gas": {"static": {"r²SCAN": 1.04, "r²SCAN+rVV10": 1.05, "PBEsol": 1.32, "RPBE": 1.23}, "with zero-point energies": {"r²SCAN": 1.06, "r²SCAN+rVV10": 1.07, "PBEsol": 1.34, "RPBE": 1.25}}, "from HF, leaving H₂": {"static": {"r²SCAN": 3.86, "r²SCAN+rVV10": 3.87, "PBEsol": 4.12, "RPBE": 3.92}, "with zero-point energies": {"r²SCAN": 3.8, "r²SCAN+rVV10": 3.81, "PBEsol": 4.06, "RPBE": 3.87}}}, "binding energy, eV": {"static": {"r²SCAN": 2.26, "r²SCAN+rVV10": 2.33, "PBEsol": 2.36, "RPBE": 2.13}, "with zero-point energies": {"r²SCAN": 2.29, "r²SCAN+rVV10": 2.35, "PBEsol": 2.39, "RPBE": 2.15}}, "log₁₀ of the vacancies per host atom that would trap half of the guests": {"100 °C": {"r²SCAN": -31.8, "r²SCAN+rVV10": -32.7, "PBEsol": -33.2, "RPBE": -29.9}, "400 °C": {"r²SCAN": -18.1, "r²SCAN+rVV10": -18.6, "PBEsol": -18.9, "RPBE": -17.1}, "800 °C": {"r²SCAN": -11.8, "r²SCAN+rVV10": -12.1, "PBEsol": -12.3, "RPBE": -11.1}}, "in r²SCAN": {"form": "The guest lies 0.96 Å from the nearest site, which is one of Ni. Site with no atom of its own within 0.7 Å: Ni (1.0 Å from the guest).", "guest's nearest atoms' distances, Å": {"Si": [1.78], "Ni": [2.06, 2.06]}, "guest's Bader charge, e": -0.87, "guest's Bader volume, Å³": 8.8, "quanta of the guest's vibrations, meV": [27, 39, 43], "relaxation volume, Å³": 4.6, "strain energy of the fixed cell, eV": 0.01, "atoms around the guest (x y z from it, Å)": "Si -1.23 1.23 -0.36; Ni -1.12 -0.78 1.54; Ni 0.78 1.12 1.54; Ni -1.10 -0.68 -2.09; Ni 0.68 1.10 -2.09; Si -1.16 -2.46 -0.31; Si 2.46 1.16 -0.31; Ni 0.66 -2.41 1.41; Ni 2.41 -0.66 1.41; Ni -2.80 -0.66 -0.30; Ni 0.66 2.80 -0.30; Ni 0.63 -2.36 -1.95; Ni 2.36 -0.63 -1.95; Ni -2.79 1.07 1.42; Ni -1.07 2.79 1.42; Ni 0.67 -0.67 3.18; Si 2.38 -2.38 -0.28"}}, "at the Si vacancy": {"lone vacancy's formation energy, eV": {"r²SCAN+rVV10": 3.87, "PBEsol": 4.1, "RPBE": 3.37}, "solution energy, with the making of the vacancy, eV": {"from F₂ gas": {"static": {"r²SCAN": 2.5, "r²SCAN+rVV10": 2.55, "PBEsol": 3.12, "RPBE": 2.6}, "with zero-point energies": {"r²SCAN": 2.48, "r²SCAN+rVV10": 2.53, "PBEsol": 3.1, "RPBE": 2.58}}, "from HF, leaving H₂": {"static": {"r²SCAN": 5.33, "r²SCAN+rVV10": 5.37, "PBEsol": 5.92, "RPBE": 5.29}, "with zero-point energies": {"r²SCAN": 5.22, "r²SCAN+rVV10": 5.27, "PBEsol": 5.81, "RPBE": 5.19}}}, "binding energy, eV": {"static": {"r²SCAN": 2.93, "r²SCAN+rVV10": 3.03, "PBEsol": 2.95, "RPBE": 2.68}, "with zero-point energies": {"r²SCAN": 3.0, "r²SCAN+rVV10": 3.1, "PBEsol": 3.01, "RPBE": 2.75}}, "log₁₀ of the vacancies per host atom that would trap half of the guests": {"100 °C": {"r²SCAN": -41.8, "r²SCAN+rVV10": -43.2, "PBEsol": -42.1, "RPBE": -38.5}, "400 °C": {"r²SCAN": -24.1, "r²SCAN+rVV10": -24.9, "PBEsol": -24.2, "RPBE": -22.2}, "800 °C": {"r²SCAN": -15.9, "r²SCAN+rVV10": -16.4, "PBEsol": -16.0, "RPBE": -14.7}}, "in r²SCAN": {"form": "The guest is on a site of Si, 0.0 Å from its centre.", "guest's nearest atoms' distances, Å": {"Ni": [2.51, 2.51, 2.51, 2.51, 2.51, 2.51, 2.51, 2.51, 2.51, 2.51, 2.51, 2.51]}, "guest's Bader charge, e": -0.74, "guest's Bader volume, Å³": 9.4, "quanta of the guest's vibrations, meV": [3, 3, 3], "relaxation volume, Å³": 1.8, "strain energy of the fixed cell, eV": 0.0, "atoms around the guest (x y z from it, Å)": "Ni 1.78 1.78 0.00; Ni -1.78 1.78 0.00; Ni 1.78 -1.78 0.00; Ni -1.78 -1.78 0.00; Ni 1.78 0.00 1.78; Ni -1.78 0.00 1.78; Ni 0.00 1.78 1.78; Ni 0.00 -1.78 1.78; Ni 1.78 0.00 -1.78; Ni -1.78 0.00 -1.78; Ni 0.00 1.78 -1.78; Ni 0.00 -1.78 -1.78; Si 3.43 0.00 0.00; Si -3.43 0.00 0.00; Si 0.00 3.43 0.00; Si 0.00 -3.43 0.00; Si 0.00 0.00 3.43; Si 0.00 0.00 -3.43"}}}, "notes_on_the_results": {"doubts": ["At the guest at the Si vacancy the guest is hardly held in one direction, so it was given a force constant of 0.3 eV/Å² there, and its entropy is rough."]}, "run_times": ["a perfect crystal, relaxed in r²SCAN in VASP, 4 runs (1 to 4 atoms): 64 to 166 s each on 32 vCPUs (AMD EPYC, Intel Xeon).", "a perfect crystal, relaxed in PBEsol in VASP, 3 runs (1 to 4 atoms): 35 to 103 s each on 32 vCPUs (AMD EPYC, Intel Xeon).", "a perfect crystal, relaxed in RPBE in VASP, 3 runs (1 to 4 atoms): 33 to 78 s each on 32 vCPUs (AMD EPYC, Intel Xeon).", "a perfect crystal, relaxed in r²SCAN+rVV10 in VASP, 3 runs (1 to 4 atoms): 77 to 178 s each on 32 vCPUs (AMD EPYC, Intel Xeon).", "a reference gas, relaxed in r²SCAN in VASP, with its vibrations, 3 runs (2 atoms): 197 to 355 s each on 16 vCPUs (AMD EPYC, Intel Xeon).", "a reference gas, relaxed in PBEsol in VASP, with its vibrations, 3 runs (2 atoms): 142 to 195 s each on 16 vCPUs (AMD EPYC, Intel Xeon).", "a reference gas, relaxed in RPBE in VASP, with its vibrations, 3 runs (2 atoms): 90 to 153 s each on 16 vCPUs (AMD EPYC).", "a reference gas, relaxed in r²SCAN+rVV10 in VASP, with its vibrations, 3 runs (2 atoms): 550 to 829 s each on 16 vCPUs (AMD EPYC).", "single points in r²SCAN and r²SCAN+rVV10 in VASP, with Bader charges by critic2, and r²SCAN's levels on the fine mesh, 8 runs (107 to 109 atoms): 1,628 to 3,719 s each on 32 vCPUs (AMD EPYC, Intel Xeon).", "a PBEsol single point in VASP, on the coarse mesh, 8 runs (107 to 109 atoms): 534 to 1,068 s each on 16 vCPUs (AMD EPYC, Intel Xeon).", "a RPBE single point in VASP, on the coarse mesh, 8 runs (107 to 109 atoms): 456 to 882 s each on 16 vCPUs (AMD EPYC, Intel Xeon).", "a search for forms and paths with the learned potential PET-MAD-S 1.6, which only proposes structures (109 atoms): 654 s on 8 vCPUs (Intel Xeon).", "a search for forms and paths with the learned potential PET-OMAD-S 1.0, which only proposes structures (109 atoms): 427 s on 8 vCPUs (Intel Xeon).", "the choice of the next runs, with any further paths from the learned potential PET-MAD-S 1.6, 7 runs: 2 to 3 s each on 4 vCPUs (AMD EPYC, Intel Xeon).", "a r²SCAN single point in VASP, to screen a proposed structure, 23 runs (107 to 109 atoms): 565 to 2,043 s each on 16 vCPUs (AMD EPYC, Intel Xeon).", "a r²SCAN relaxation in VASP, with the guest's force constants, 4 runs (108 to 109 atoms): 1,645 to 3,972 s each on 32 vCPUs (AMD EPYC, Intel Xeon).", "a r²SCAN search for a saddle in VASP, with the guest's force constants and a descent to its ends, 3 runs (109 atoms): 4,167 to 5,241 s each on 32 vCPUs (AMD EPYC, Intel Xeon).", "PBEsol single points in VASP, with and without spin, 4 runs (108 to 109 atoms): 1,520 to 2,904 s each on 16 vCPUs (AMD EPYC, Intel Xeon).", "a search for single sites' forms with the learned potential PET-MAD-S 1.6, which only proposes structures, 2 runs (107 atoms): 235 to 257 s each on 4 vCPUs (Intel Xeon).", "a search for single sites' forms with the learned potential PET-OMat-S 1.0, which only proposes structures, 2 runs (107 atoms): 133 to 168 s each on 4 vCPUs (AMD EPYC, Intel Xeon).", "a r²SCAN relaxation in VASP, 2 runs (107 atoms): 927 to 1,092 s each on 32 vCPUs (AMD EPYC).", "a search for the guest's forms at a vacancy with the learned potential PET-MAD-S 1.6, which only proposes structures, 4 runs (108 atoms): 187 to 340 s each on 8 vCPUs (AMD EPYC).", "a search for the guest's forms at a vacancy with the learned potential PET-OMAD-S 1.0, which only proposes structures, 2 runs (108 atoms): 143 to 437 s each on 8 vCPUs (AMD EPYC, Intel Xeon)."]}